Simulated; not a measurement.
{"series": "Ordered monolayers: R = octadecyl; bare α-Al₂O₃(1-102); 2.74 molecules per nm²", "what_changes": "the head", "about": "These values are gathered from the members' own records, and the series may have further members that aren't given here. A pair of members is compared in the methods that have both. The methods disagree on it if two put it in opposite orders, each by more than any stated margin, and it's otherwise too close to tell if one is within that margin. Signs are counted likewise. A percentage is null where the mean size is within the margin. Agreement between methods doesn't show that they're right.", "quantities": [{"quantity": "the energy of the equation, per molecule, in eV", "members": [{"member": "R–COOH → RCOO* + H*", "rev-vdW-DF2": -4.24, "r²SCAN+rVV10": -4.5, "optB88-vdW": -4.97, "BEEF-vdW": -3.63}, {"member": "R–NH₂ → RNH₂*", "rev-vdW-DF2": -3.11, "r²SCAN+rVV10": -3.26, "optB88-vdW": -3.77, "BEEF-vdW": -2.47}, {"member": "R–OH → RO* + H*", "rev-vdW-DF2": -3.17, "r²SCAN+rVV10": -3.29, "optB88-vdW": -3.83, "BEEF-vdW": -2.6}, {"member": "R–PO(OH)₂ → RPO₃H* + H*", "note": "Protons moved as it relaxed. In each cell the molecules have given 3 to the face, where by the equation they give 2. The values are of the relaxed structure.", "rev-vdW-DF2": -5.33, "r²SCAN+rVV10": -5.64, "optB88-vdW": -6.05, "BEEF-vdW": -4.68}, {"member": "R–SH → RS* + H*", "rev-vdW-DF2": -2.78, "r²SCAN+rVV10": -2.9, "optB88-vdW": -3.41, "BEEF-vdW": -2.14}, {"member": "R–SO₃H → RSO₃* + H*", "rev-vdW-DF2": -4.69, "r²SCAN+rVV10": -4.98, "optB88-vdW": -5.44, "BEEF-vdW": -4.11}], "agreement": {"margin": 0.1, "r²SCAN+rVV10 against rev-vdW-DF2": {"on_each_member's_sign": {"agree": 6, "disagree": 0}, "on_each_pair's_order": {"agree": 14, "disagree": 0, "too_close_to_tell": 1}, "mean_difference": -0.208, "mean_absolute_difference_as_percent_of_the_mean_size": 5.4, "mean_absolute_difference_in_changes_between_members_as_percent_of_their_mean_size": 8.5}, "optB88-vdW against rev-vdW-DF2": {"on_each_member's_sign": {"agree": 6, "disagree": 0}, "on_each_pair's_order": {"agree": 14, "disagree": 0, "too_close_to_tell": 1}, "mean_difference": -0.692, "mean_absolute_difference_as_percent_of_the_mean_size": 17.8, "mean_absolute_difference_in_changes_between_members_as_percent_of_their_mean_size": 4.7}, "BEEF-vdW against rev-vdW-DF2": {"on_each_member's_sign": {"agree": 6, "disagree": 0}, "on_each_pair's_order": {"agree": 14, "disagree": 0, "too_close_to_tell": 1}, "mean_difference": 0.615, "mean_absolute_difference_as_percent_of_the_mean_size": 15.8, "mean_absolute_difference_in_changes_between_members_as_percent_of_their_mean_size": 3.3}}}, {"quantity": "the change of work function, in eV"}]}